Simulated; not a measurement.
{"reaction": "Co(CO)3 + HBr → CoHBr(CO)3", "what": "Oxidative addition in the gas: the metal inserts into the Br–H bond of HBr.", "about": "One reaction of two uncharged molecules in the gas. The first is a precursor for atomic layer or chemical vapour deposition, a fragment of one or the product of its earlier exchanges, and the other a co-reactant, etchant, by-product or radical that it may meet. Such reactions run where doses overlap, and are only analogues of those on a surface. The reaction was listed by rule, so the same pair may react faster in another way, and its molecules may never have been made. Each is taken as a monomer, though some, such as BH3 and many of Al's, dimerise. Formulas show which atoms are joined, and no multiple bonds.", "method": {"program": "PySCF 2.15.1, in Gaussian basis sets with density fitting. Elements beyond Kr have scalar-relativistic core potentials, and lighter ones no relativity.", "search": "The learned potential OrbMol-v2 searched each molecule's shapes, conformers and spins. It sought the path from random guesses with the bonds half made, and by drawing the free molecules together, and followed each saddle down on both sides. Isomers of one complex are taken to interconvert freely.", "structures": "The lowest few forms of each molecule and the lowest path's saddles were relaxed in ωB97X-D3(BJ), in def2-TZVP with def2-SVP on C and H. So were that path's intermediates, and the reactants' complex and the deepest one where the potential binds them by over 34 kJ/mol, in one whole spin. That functional also gave the harmonic vibrations (by finite differences), the dipoles, the Mayer bond orders and the Hirshfeld charges, whose free atoms are spherical, spin-restricted Hartree–Fock ones.", "energies": "Single points on those structures in def2-TZVPD, with no counterpoise correction. ωB97M-V is the main method, and each molecule has the spin that is lowest in it. Open shells are unrestricted, and so is a singlet saddle, pair's complex or molecule with a partly filled d shell, where ωB97X-D3(BJ) finds that lower. Those states were tested for stability only in that functional, from which the others start. The d⁰ molecules of Cr, Ru and Os were tested too, unless a doubt says otherwise, but are taken as open shells only where all four functionals prefer that by 8 kJ/mol or more, since exact exchange favours it. Other singlet molecules are restricted and untested. r²SCAN has no exact exchange, and usually puts barriers too low. Spin–orbit coupling is left out, but for the levels of free O, OH and halogen atoms, which are from separate first-order PBE0 runs in our DFT code.", "CCSD(T)": "On restricted Hartree–Fock orbitals with a frozen core, in def2-TZVPP, plus MP2's change on going to def2-QZVPP. It isn't extrapolated to a complete basis. Transition metals' outer s and p shells, and the d shells of Ga to Br and In to I, are correlated in these valence bases with no counterpoise correction, which overbinds their saddles and complexes (by up to 26 kJ/mol, or 39%, in a few tests in MP2).", "thermal_terms": "Ideal gases at 1 bar, of rigid rotors with unscaled harmonic vibrations, each in one conformer. The entropy of modes under about 100 cm⁻¹ is damped by Grimme's formula. All the methods share these terms.", "rates": "Transition-state theory from the free reactants over each saddle, with Eckart's tunnelling. That is in series with their meeting, as hard spheres 5 Å across, and with the products' parting, by detailed balance with such a meeting (or for a single product, with its falling apart at kT/h). They're forward rates, in the limit of high pressure, with any complex in a steady state. An error of 10 kJ/mol changes one eightfold at 300 °C. The shared entropies' error can be tenfold too, and isn't in the spread."}, "known_errors": ["Against measurements on small molecules, ωB97M-V missed three of our five marks. Its reaction enthalpies are off by 7 kJ/mol on average (8%) in 27 cases with no transition metal, which passed, and by 20 (24%) in 14 with one, which missed. Its 16 rates of abstraction are off threefold on average, which passed. Its 12 other rates are off twentyfold, and their changes between like cases by 106%, which missed. The worst are its only two of transition metals: Ti(NMe2)4 with NH3 is ten million times too slow, for no known reason, and Fe(CO)4 with H2, which changes spin, 20,000 times too fast. Its 20 activation energies are off by 7 kJ/mol (42%), which missed. In that order CCSD(T), which lacks that Ti case, is off by 6%, 16%, elevenfold, eightfold and 21%. Four more cases have no calculated rate. Nearly all the rates are of silanes and germanes, and none is of Mo, W, Ru, Rh or Ir, nor of an exchange between centres, a silylation, an addition to an oxo or a transfer of O.", "In 47 random cases with a rate, most of them small, a separate search from other random starts gave one over ten times higher in 1 (2%), by 300,000 times, and over ten times lower in 2.", "DFT refines only the potential's lowest saddle for a stage, unless that fails. "], "molecules": {"Co(CO)3": {"spin": "doublet", "charges_e": ["Co +0.06"], "dipole_D": 0.0, "symmetry_number": 6}, "HBr": {"spin": "singlet", "reacting_bonds": ["Br–H 1.42 Å, order 0.99"], "charges_e": ["Br -0.10"], "dipole_D": 0.95, "symmetry_number": 1}, "CoHBr(CO)3": {"spin": "doublet", "reacting_bonds": ["Co–Br 2.35 Å, order 0.87", "Co–H 1.48 Å, order 0.80"], "charges_e": ["Co +0.01"], "dipole_D": 3.83, "symmetry_number": 1}}, "the_parted_bond_in_the_product": "Br–H 3.79 Å, order 0.03", "reaction_enthalpy_at_298_K_kJ_mol": {"ωB97M-V": -91.5, "PW6B95-D3(BJ)": -78.9, "PBE0-D3(BJ)": -77.1, "r²SCAN-D4": -83.9, "CCSD(T)": -102.3, "range": "25.2 kJ/mol, 29% of their mean size", "signs": "agree"}, "of_which_zero_point_kJ_mol": 7.4, "reaction_entropy_at_298_K_J_mol_K": -132.5, "ωB97M-V_reaction_free_energy_at_1_bar_kJ_mol": {"100 °C": -41.6, "200 °C": -27.7, "300 °C": -13.9, "400 °C": -0.1}, "paths": [{"whole_spin": "doublet", "tries": 64, "path": "The lowest found. A lower one may exist.", "stages": [{"no_barrier": "On the potential the free reactants can fall together into the product with no barrier. ωB97X-D3(BJ) single points at 22 places on that approach, from +32 to -91 kJ/mol over those molecules in their lowest spins, show none over 4 kJ/mol, though one between two of them wouldn't show, and that functional and basis tend to bind more than ωB97M-V does."}], "lowest_complexes_found": [{"what": "the reactants' complex", "enthalpy_over_the_free_reactants_at_298_K_kJ_mol": {"ωB97M-V": -18.1, "PW6B95-D3(BJ)": -16.4, "PBE0-D3(BJ)": -23.3, "r²SCAN-D4": -38.9, "range": "22.5 kJ/mol, 93% of their mean size", "signs": "agree"}, "entropy_at_298_K_J_mol_K": -113.2, "parting": ["Br–H 1.43 Å, order 0.95"], "forming": ["Co–Br 2.45 Å, order 0.41", "Co–H 3.13 Å, order 0.00"], "charge_on_the_first_reactants_atoms_e": -0.21, "spin_on_them": 0.98}]}], "rates": {"no_saddle": "The methods enter only by the reaction's free energy, so their agreement says nothing of the rate's error.", "°C": [100, 200, 300, 400], "log10_rate_constant_cm3_per_molecule_and_s": {"hard spheres": [-9.5, -9.5, -9.4, -9.4]}, "ωB97M-V_log10_chance_per_collision": [0.0, 0.0, 0.0, 0.0], "ωB97M-V_limited_at_300_°C_by": "the reactants' meeting, so this is only a ceiling, and the need to line up can make the real rate far lower"}, "doubts": ["A single product has to lose its energy in collisions, so at a reactor's low pressure the rate can be far lower, or the product may fall apart in another way.", "Some of these results are doubtful; see the notes after them."], "notes_on_the_results": {"doubts": ["CCSD(T) is unsure for CoHBr(CO)3, whose T1 diagnostic is 0.047.", "The product's values are for its lowest isomer, whose new ligands are 163° apart. The path may end in a higher isomer that has them side by side, and no way between the two was sought."]}, "run_times": ["search over shapes, conformers and spins, with the learned potential OrbMol-v2, 3 runs (2 to 9 atoms): 14 to 33 s each on 4 vCPUs (AMD EPYC, Intel Xeon).", "ωB97X-D3(BJ) relaxations and vibrations, and single points in four functionals, in PySCF (7 atoms): 1,132 s on 16 vCPUs (AMD EPYC).", "ωB97X-D3(BJ) relaxations and vibrations, and single points in four functionals, in PySCF (2 atoms): 10 s on 4 vCPUs (AMD EPYC).", "ωB97X-D3(BJ) relaxations and vibrations, and single points in four functionals, in PySCF (9 atoms): 4,312 s on 8 vCPUs (AMD EPYC).", "search for a reaction's path, with the learned potential OrbMol-v2 (9 atoms): 116 s on 16 vCPUs (AMD EPYC).", "ωB97X-D3(BJ) single points along a path, in PySCF (9 atoms): 1,599 s on 8 vCPUs (AMD EPYC).", "ωB97X-D3(BJ) relaxation of a complex, its vibrations, and single points in four functionals, in PySCF (9 atoms): 1,451 s on 8 vCPUs (AMD EPYC).", "CCSD(T) in a triple-zeta basis, and MP2 in that and a quadruple-zeta one, in PySCF (7 atoms): 3,548 s on 16 vCPUs (AMD EPYC).", "CCSD(T) in a triple-zeta basis, and MP2 in that and a quadruple-zeta one, in PySCF (2 atoms): 6 s on 4 vCPUs (AMD EPYC).", "CCSD(T) in a triple-zeta basis, and MP2 in that and a quadruple-zeta one, in PySCF (9 atoms): 14,596 s on 32 vCPUs (AMD EPYC)."]}